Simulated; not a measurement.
{"formula": "FrHCl2", "space_group": "Immm", "property": "relaxed structure and formation energy", "method": {"name": "r²SCAN+rVV10", "program": "dft", "known_error": "On compounds with a large volume per atom in our tests, it missed measured formation enthalpies by 0.06 eV per atom and volumes by 1.7% on average."}, "notes": ["A learned potential took the relaxation's first steps, and DFT finished it. No distortion of lower symmetry was looked for, except any that an order of spins or orbitals brings, so the crystal may be unstable against one.", "The values with spin–orbit coupling rest on a further run, with no atom moved. All the others leave it out.", "The hull is built from a list of measured and predicted phases of these elements, in the same method. Most of those were relaxed by a learned potential and then loosely by DFT, which in a few left the potential's cell as it was.", "The formation energy leaves out zero-point energy, which matters with so much hydrogen.", "The formation energy is relative to bcc Fr (a calculated form, as the solid has never been made), H₂ molecules and Cl₂ molecules.", "Our list of phases has no other structure of this formula, so none was compared.", "Nearly all the compounds of Fr from which the hull is built are copies of like elements' compounds, so a missing competing phase is likelier than usual.", "Francium has no stable isotope, so this crystal is radioactive.", "The gap of a halide in r²SCAN+rVV10 is typically 25 to 35% too narrow, by our tests."], "values": {"formation_energy_eV_per_atom": -1.465, "energy_above_hull_meV_per_atom": 21, "band_gap_eV": 5.64, "gap_is_direct": true, "least_direct_gap_eV": 5.64, "density_g_per_cm3": 3.54, "volume_Å3_per_atom": 34.59, "magnetic_order": "none", "formation_energy_with_spin_orbit_eV_per_atom": -1.464, "band_gap_with_spin_orbit_eV": 5.62, "least_direct_gap_with_spin_orbit_eV": 5.62, "dimensions_of_bonding": 3, "is_polar": false, "nearest_neighbours_Å": {"H–Cl": 1.55, "Fr–Cl": 3.57}, "neighbours": {"Fr": "8 Cl (4 at 3.57 and 4 at 3.65 Å) [distorted FrCl₈ cube]", "H": "2 Cl at 1.55 Å (180° apart)", "Cl": "1 H at 1.55 Å and 4 Fr (2 at 3.57 and 2 at 3.65 Å)"}, "lowest_mixture_of_other_formulas": [{"formula": "FrH2Cl3", "space_group": "C2/c", "share_of_atoms": 0.75, "formation_energy_eV_per_atom": -1.226, "structure_is_by_analogy": true}, {"formula": "FrCl", "space_group": "Pm-3m", "share_of_atoms": 0.25, "formation_energy_eV_per_atom": -2.266, "structure_is_by_analogy": true}], "energy_above_that_mixture_meV_per_atom": 21}, "structure": {"cell": {"a": 6.035, "b": 6.609, "c": 6.938}, "sites": [["Fr", "2a", 0, 0, 0], ["H", "2d", 0.5, 0, 0.5], ["Cl", "4j", 0.5, 0, 0.2761]], "relaxed_in": "r²SCAN+rVV10", "before_relaxation": {"source": "a guess, made by putting other elements into another crystal's structure, with its cell estimated from like compounds, by learned potentials and a fit to DFT's volumes", "space_group": "Immm", "cell": {"a": 6.035, "b": 6.713, "c": 7.109}, "sites": [["Fr", "2a", 0, 0, 0], ["H", "2d", 0.5, 0, 0.5], ["Cl", "4j", 0.5, 0, 0.2768]]}}, "notes_on_the_results": {"notes": ["The relaxed crystal is itself among the listed phases, one built by analogy with a form of CsHCl₂.", "No moments survive from a start with parallel spins.", "The band gap is direct, at Γ. The valence bands are as high at the zone-boundary point k = (0, 0, 1), to within 0.01 eV. Here k is in the reciprocal axes of the conventional cell."]}, "run_times": {"relaxation_and_ground_state": ["The learned potential PET-MAD, first guess at the structure, which DFT may not use (4 atoms): 16 s on 4 vCPUs (AMD EPYC).", "r²SCAN+rVV10 single point, 3 runs (4 atoms): from 19 s (45 k-points) to 33 s (4×4×4 k-mesh, spin-polarised) on 4 vCPUs (Intel Xeon), summing to 77 s.", "r²SCAN+rVV10 relaxation (4 atoms, 4×4×4 k-mesh, 7 steps): 84 s on 4 vCPUs (Intel Xeon).", "r²SCAN+rVV10 single point with band energies, 2 runs (4 atoms, 4×4×4 k-mesh): 12 s (bands at 24 k-points) and 16 s (bands at 95 k-points) on 4 vCPUs (Intel Xeon).", "r²SCAN+rVV10+SOC single point with band energies (4 atoms, 45 k-points, bands at 10 k-points): 36 s on 4 vCPUs (Intel Xeon).", "Together these used 16 vCPU-minutes."]}}